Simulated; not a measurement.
{"property": "nucleation of a metal on a surface: a small cluster, flat against heaped", "metal": "Zn", "atoms": 5, "substrate": "bare monoclinic HfO₂(-111)", "series": ["Zn clusters on bare monoclinic HfO₂(-111), by the number of atoms", "Clusters of 5 atoms on bare monoclinic HfO₂(-111), by the metal", "Clusters of 5 Zn atoms, by the substrate"], "slab": "The slab was cut from the bulk crystal, with 3 trilayers, of which the lowest is held. Its back is bare and relaxed. Its cell has 108 atoms.", "method": "Plane-wave PAW DFT, with a dipole correction, a 2×2 k-mesh and 0.03 eV of Gaussian smearing, from which the energies are extrapolated to none. r²SCAN+rVV10 (cutoff 570 eV) chose the structures. PBEsol (510 eV) and rev-vdW-DF2 (510 eV) relaxed those again wherever they give a value, with no wider search. All are on r²SCAN+rVV10's lattice. In the DFT code each final energy had a search for lower electronic states with collinear spins, which doesn't try every magnetic order. There is no spin–orbit, zero-point or thermal term, and no vibrations were calculated. The free atom is in each method's lowest state, which needn't be the real atom's.", "search": "The learned potentials PET-MAD-S v1.6.0 and PET-OMat-S v1.0.0 (with D3) and a third one relaxed 510 random, grown and altered starts, and any that split or came within 4.3 Å of its periodic image was dropped. r²SCAN+rVV10 at 450 eV on a 1×1 k-mesh shifted off Γ began to relax 28 of their low structures, and went on with 7, of which 2 had the full settings. A potential also chose some of the relaxations' steps, but every structure here ends on DFT's own forces (at most 0.06 eV/Å, or 0.08 in the other relaxed methods).", "definitions": "A cluster is heaped if an atom sits on top of others, or stands over 1.2 Å above one and clearly further from the slab, so an upright one counts. Any other is called flat, and can be tilted, puckered or even three-dimensional. Either may be a saddle. One under which a bond of the slab has parted counts apart, as reacted. Reactions, alloying and defects weren't searched for. But for their difference, the energies are of the lower of flat and heaped, and a positive binding is a gain.", "known_errors": "This method missed our own marks against measurements. In r²SCAN+rVV10, dimers' binding on metals had a median error of 47% (0.09 eV; always guessing the measured median gives 34%), too strong in 6 of 14, with the right sign in 10 of 11 changes over 0.1 eV. Lone atoms' binding, nearly all on metals, had a median error of 26% (0.53 eV; always guessing the measured median gives 15%), too strong in 21 of 26, with the right sign in 48 of 62 changes over 0.1 eV. Whether the flat cluster of six is the lower gave the observed wetting in 50 of 59 pairs, and wrongly said 'wets' in 9 and 'does not wet' in 0, while guessing that metals alone are wetted gets 50. No nitride, silica or passivated face was among these. A search of twice the effort from another seed, on 25 random pairs of this sort, ended over 0.1 eV lower for 8 of 129 structures and as much higher for 1 (by at most 1.2 eV, or 11% of that one's binding against free atoms). It found 6 forms that the first hadn't, and missed 3. With a denser mesh (and a metal one layer thicker) or a wider sheet, the binding per atom of 12 clusters of four against free atoms moved by at most 0.09 eV (2%). Heaped less flat moved by at most 0.11 eV (10% of its mean size), but for one case whose new search missed the lowest heap, by 2.0 eV.", "note": "Its flat form's atoms differ in height by 0.9 Å, so that form isn't a level layer.", "energies_eV": {"heaped less flat, for the whole cluster (positive if flat is lower)": {"r²SCAN+rVV10": -0.14, "PBEsol": -0.24, "rev-vdW-DF2": -0.27}, "binding per atom, against lone adatoms": {"r²SCAN+rVV10": 0.29, "PBEsol": 0.33, "rev-vdW-DF2": 0.18}, "binding of the last atom, against a lone adatom": {"r²SCAN+rVV10": 0.46, "PBEsol": 0.49, "rev-vdW-DF2": 0.36}, "energy per atom over the bulk metal": {"r²SCAN+rVV10": 0.86, "PBEsol": 0.88, "rev-vdW-DF2": 0.67}, "binding per atom, against free atoms": {"r²SCAN+rVV10": 0.83, "PBEsol": 0.71, "rev-vdW-DF2": 0.44}, "binding against two clusters, of 3 and 2 atoms": {"r²SCAN+rVV10": 0.59, "PBEsol": 0.69, "rev-vdW-DF2": 0.53}}, "agreement_on_the_sign": {"heaped less flat, for the whole cluster (positive if flat is lower)": "all 3 methods agree", "binding per atom, against lone adatoms": "all 3 methods agree"}, "structures_in_r²SCAN+rVV10": {"surface_cell_ang": [[11.87, 0.0], [-4.94, 11.03]], "flat": {"shape": "three-dimensional", "raised_atoms": 0, "distances_between_neighbours_ang": [2.4, 2.41, 2.53, 2.56], "each_atom's_nearest_in_the_slab_ang": ["O 1.99", "O 2.45, Hf 2.77", "O 2.03", "O 3.01, O 3.29, Hf 3.42", "O 2.00"], "heights_over_the_clean_slab's_highest_atom_but_H_ang": [1.08, 1.17, 1.43, 1.93, 1.01], "largest_move_of_a_slab_atom_but_H_ang": 0.5, "bader_charge_e": 0.53, "atoms'_Hirshfeld_moments_muB": [0.0, 0.0, 0.0, 0.0, 0.0], "moment_of_the_cell_muB": 0.0, "highest_filled_and_lowest_empty_level_on_the_mesh_from_the_vacuum_eV": [-4.07, -2.86], "binding_within_the_cluster_lifted_off_and_frozen_eV": 0.44, "binding_of_that_frozen_cluster_to_the_slab_eV": 3.56, "distance_to_its_periodic_image_ang": 6.3, "atoms_from_its_middle_ang": ["Zn -0.74 -1.74 -0.24", "Zn 1.09 0.01 -0.16", "Zn 3.41 -0.53 0.10", "Zn -2.20 -0.02 0.61", "Zn -1.56 2.28 -0.31"], "nearest_slab_atoms_ang": ["O -1.62 -3.17 -1.30", "O -1.09 3.96 -1.27", "O 4.56 0.43 -1.27", "O 2.08 -0.60 -2.31", "O -1.20 1.68 -2.71", "O -1.97 -0.67 -2.32", "Hf 0.01 -0.12 -2.70", "O -3.77 3.18 -1.88", "Hf -3.20 1.07 -2.48", "Hf 2.98 1.41 -2.21", "O 4.48 -2.05 -2.47", "Hf 0.10 3.30 -2.85", "O 0.36 -2.16 -3.27", "Hf -3.25 -2.33 -2.23", "O -4.40 -0.48 -1.79"]}, "heaped": {"shape": "three-dimensional", "raised_atoms": 1, "distances_between_neighbours_ang": [2.43, 2.44, 2.48, 2.57, 2.58, 2.58, 2.6], "each_atom's_nearest_in_the_slab_ang": ["O 1.97", "Hf 3.03, O 3.26, O 3.43", "O 2.00", "O 2.31", "O 4.44"], "heights_over_the_clean_slab's_highest_atom_but_H_ang": [1.17, 1.59, 1.18, 1.39, 3.37], "largest_move_of_a_slab_atom_but_H_ang": 0.38, "bader_charge_e": 0.3, "atoms'_Hirshfeld_moments_muB": [0.0, 0.0, 0.0, 0.0, 0.0], "moment_of_the_cell_muB": 0.0, "highest_filled_and_lowest_empty_level_on_the_mesh_from_the_vacuum_eV": [-4.7, -3.03], "binding_within_the_cluster_lifted_off_and_frozen_eV": 1.67, "binding_of_that_frozen_cluster_to_the_slab_eV": 2.47, "distance_to_its_periodic_image_ang": 7.6, "atoms_from_its_middle_ang": ["Zn -0.51 -1.80 -0.57", "Zn -0.18 0.73 -0.15", "Zn -1.58 2.68 -0.56", "Zn 1.88 -0.80 -0.35", "Zn 0.39 -0.82 1.63"], "nearest_slab_atoms_ang": ["O -1.59 -2.98 -1.71", "O -1.02 4.22 -1.71", "O 2.12 -0.36 -2.61", "O -1.12 1.86 -3.06", "O -3.70 3.38 -2.29", "O -1.92 -0.51 -2.83", "Hf 0.06 0.06 -3.10", "Hf 2.52 -2.43 -2.83", "Hf -3.12 1.24 -2.89", "O 0.44 -1.96 -3.64", "Hf 0.16 3.49 -3.26", "O 1.29 -4.03 -2.23", "Hf -0.51 -3.88 -3.25"]}}, "lone_adatom": {"binding_against_the_free_atom_eV": {"r²SCAN+rVV10": 0.54, "PBEsol": 0.37, "rev-vdW-DF2": 0.26}, "in_r²SCAN+rVV10": {"each_atom's_nearest_in_the_slab_ang": ["O 2.11"], "heights_over_the_clean_slab's_highest_atom_but_H_ang": [1.07], "largest_move_of_a_slab_atom_but_H_ang": 0.25, "bader_charge_e": 0.1, "atoms'_Hirshfeld_moments_muB": [0.0], "moment_of_the_cell_muB": 0.0, "highest_filled_and_lowest_empty_level_on_the_mesh_from_the_vacuum_eV": [-5.26, -2.43]}}, "free_atom's_unpaired_electrons": {"r²SCAN+rVV10": 0.0, "PBEsol": 0.0, "rev-vdW-DF2": 0.0, "HSE06+D3(BJ)": 0.0}, "bulk_metal_cohesive_energy_eV": {"r²SCAN+rVV10": 1.69, "PBEsol": 1.58, "rev-vdW-DF2": 1.1}, "clean_slab_in_r²SCAN+rVV10": {"band_edges_from_the_vacuum_on_a_2x2_mesh_through_Gamma_eV": [-6.84, -2.35]}, "other_runs": "Those of the lone adatom, the clean slab and the other references are in this pair's record of two atoms, and each smaller cluster's in its own.", "run_times": ["relaxations with a learned potential, and not DFT, 5 runs (113 atoms): 1 to 23 s each on one shared H100.", "search for a cluster's structures on the learned potential PET-MAD-S v1.6.0 (113 atoms): 839 s on 8 vCPUs (Intel Xeon).", "search for a cluster's structures on the learned potential PET-OMat-S v1.0.0 (113 atoms): 441 s on 8 vCPUs (Intel Xeon).", "r²SCAN+rVV10 points of a first look at a cluster, in the DFT code, 8 runs (113 atoms): 169 to 469 s each on 8 vCPUs (AMD EPYC, AMD EPYC 9755, Intel Xeon).", "r²SCAN+rVV10 points of a first look at a cluster (first steps chosen on PET-MAD-S v1.6.0, corrected to them), in the DFT code, 11 runs (113 atoms): 311 to 586 s each on 8 vCPUs (AMD EPYC, AMD EPYC 9755, Intel Xeon).", "r²SCAN+rVV10 points of a first look at a cluster (first steps chosen on PET-OMat-S v1.0.0, corrected to them), in the DFT code, 9 runs (113 atoms): 333 to 940 s each on 8 vCPUs (AMD EPYC, AMD EPYC 9755, Intel Xeon).", "r²SCAN+rVV10 points that relax a cluster (first steps chosen on PET-OMat-S v1.0.0, corrected to them), in the DFT code, 3 runs (113 atoms): 314 to 527 s each on 8 vCPUs (AMD EPYC, AMD EPYC 9755, Intel Xeon).", "r²SCAN+rVV10 points that relax a cluster, in the DFT code, 3 runs (113 atoms): 184 to 413 s each on 8 vCPUs (AMD EPYC, AMD EPYC 9755).", "r²SCAN+rVV10 points that relax a cluster (first steps chosen on PET-MAD-S v1.6.0, corrected to them), in the DFT code (113 atoms): 839 s on 8 vCPUs (AMD EPYC 9755).", "r²SCAN+rVV10 points that relax a cluster, with the search for lower states, in the DFT code, 2 runs (113 atoms): 1,261 to 2,790 s each on 16 vCPUs (AMD EPYC, Intel Xeon).", "PBEsol points that relax a cluster, with the search for lower states, in the DFT code, 2 runs (113 atoms): 210 to 318 s each on 16 vCPUs (AMD EPYC, Intel Xeon 6975P-C).", "rev-vdW-DF2 points that relax a cluster, with the search for lower states, in the DFT code, 2 runs (113 atoms): 1,351 to 3,014 s each on 16 vCPUs (Intel Xeon, Intel Xeon Platinum 8259CL).", "r²SCAN+rVV10 single points of a cluster lifted off its slab, with the search for lower states, in the DFT code, 2 runs (5 atoms): 85 to 296 s each on 8 vCPUs (Intel Xeon)."]}